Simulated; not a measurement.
{"material": "P6₃/mmc AuSn(10-11) on C2/m HgCdO₂(100)", "family": "metals on semiconductors and insulators", "design": {"substrate": "HgCdO2", "film": "AuSn", "fit": 1}, "method": "One abrupt interface between two stoichiometric slabs in vacuum, at 0 K, with the film strained to the substrate. Each crystal was relaxed beforehand in r²SCAN+rVV10 in VASP. The learned potential PET-MAD ranked its faces and endings, and with D3 chose the arrangement, and but for a ferromagnet set the film's thinning and inner displacements and each slab's far face, which DFT holds as they are. r²SCAN+rVV10 in our DFT code (PAW, 480 eV, dipole correction) relaxed up to 6 Å on each side of the interface, and the same atoms of each slab alone, for up to three pairs of endings. The values are those of the pair with the highest work of separation less what its two cuts cost in the potential. Band edges are those of the unstrained bulk crystals in HSE06, plus any spin–orbit shift from r²SCAN in VASP, lined up by the atoms' potentials in each slab's middle, and followed to the interface along any field there.", "check_against_measurements": {"summary": "The barriers were compared with published measurements on 249 pairs, whatever face was measured and with a pair's two barriers related by its measured gap, and were 0.45 eV off for electrons and 0.53 for holes (root mean square), with the largest misses on wide gaps. Their differences between two substrates under one metal beat predicting none, though for electrons only narrowly without the gaps of over 5 eV, but those between two metals on one substrate didn't: they were 0.44 eV off against 0.38, though 70% of those measured at 0.2 eV or more had the right sign. The works were compared with those of 62 pairs, mostly from liquid drops on ceramics or glass and then raised by 28% (the median by which the solid metals' calculated surface energies exceed their liquids' measured surface tensions), and were 0.76 J/m² too high on average, most of all on nitrides, SiC and diamond, and their differences were worse than predicting none (1.04 against 0.54 J/m²). The dipole is unchecked. Where two metals' barriers were calculated to differ by 0.65 eV or more, the measured difference was typically a third of that, so a ranking of metals is the calculation's, and may not hold in real contacts. The 25 electron barriers that were calculated at 0.6 eV or less, with 1.5 eV or more for holes, were 0.5 eV too low on average. About a fifth of the library was added after this comparison: most of its magnets, ordered alloys and semimetals, every crystal of over 24 atoms, and those with Pr, Nd or a noble gas. Eleven electron barriers with those metals, seven of them Cr's, were then 0.77 eV off, or 0.43 without Cr on BN, which was 2.2 eV too low. Three more were stopped unfinished.", "properties": {"electron barrier": {"bar": "missed, with an error in a change of substrate of 0.63 eV, against a bar of 0.40 and 1.31 for predicting no change", "least_change_taken_as_resolved": "0.65 eV"}, "hole barrier": {"bar": "missed, with an error in a change of substrate of 0.80 eV, against a bar of 0.40 and 1.71 for predicting no change", "least_change_taken_as_resolved": "0.8 eV"}}, "failed": {"a barrier's change between two metals on one substrate": "an error of 0.44 eV, against a bar of 0.40 and 0.38 for predicting no change", "work of separation": "an error in a change of 1.04 J/m², against a bar of 0.45 and 0.54 for predicting no change"}}, "warnings": ["Nothing tests whether the two crystals would react, or whether this interface could be grown. Other faces, endings or oxygen contents can give very different values."], "caution": "Some of these results are doubtful; see the notes after them.", "substrate": {"formula": "HgCdO2", "space_group": "C2/m", "lattice_lengths_A": [6.019, 3.463, 6.466], "face": "(100)", "cells_in_the_ending": 1, "outer_planes_before_relaxing": "O, HgCd at 0.7 Å, O at 1.4 Å, O at 2.9 Å", "hse06_gap_eV": 1.85, "spin_orbit_coupling_included": true, "bare_ionisation_energy_eV": 6.46, "bare_electron_affinity_eV": 4.61}, "film": {"formula": "AuSn", "space_group": "P6_3/mmc", "lattice_lengths_A": [4.334, 4.334, 5.586], "face": "(10-11)", "cells_in_the_ending": 1, "outer_planes_before_relaxing": "AuSn, Sn at 0.5 Å, Au at 1.8 Å", "bare_work_function_eV": 4.37}, "fit": "3 cells of AuSn(10-11) on 4 of HgCdO₂(100), with [01-1-1] along [021], in 89.6 Å² and 176 atoms; the film is strained by +2.9% and −0.5% in the plane and −1.3% along its normal", "values": {"electron_barrier_eV": 0.07, "hole_barrier_eV": 1.78, "work_of_separation_J_per_m2": 0.93, "shortest_distance_across_A": 2.0, "interface_dipole_eV": -0.31}, "standard_errors": {"electron_barrier_eV": 0.2, "hole_barrier_eV": 0.2}, "definitions": {"electron_barrier_eV": "The substrate's conduction edge less the Fermi level.", "hole_barrier_eV": "The Fermi level less the substrate's valence edge.", "work_of_separation_J_per_m2": "The energy to part the interface into two relaxed slabs, with the film still strained.", "shortest_distance_across_A": "The shortest distance between an atom of the substrate and one of the film.", "interface_dipole_eV": "How far joining raises the film's levels against the substrate's, from where a common vacuum level puts them.", "standard_errors": "Rough allowances for tied endings, a field in a slab or charge in r²SCAN's bands. They aren't statistical, and leave out the method's own error."}, "search": ["the learned potential PET-MAD, with D3's dispersion, relaxed 32 placings of 2 pairs of endings, and has a work of separation of 1.03 J/m² for this one", "HgCdO₂ ends, before relaxing and in one cell of its face, in O, HgCd at 0.7 Å, O at 1.4 Å, O at 2.9 Å", "AuSn ends, before relaxing and in one cell of its face, in AuSn, Sn at 0.5 Å, Au at 1.8 Å"], "other_endings": ["in the same DFT with AuSn ending in Au, AuSn at 1.4 Å, Sn at 1.8 Å, which ranks 0.05 J/m² behind: electron barrier 0.03 eV, hole barrier 1.82 eV, dipole −0.06 eV and work of separation 0.89 J/m²"], "bonding": "shortest distance across 2.00 Å (Sn–O, the film's atom first); contacts within 1.17 times their covalent radii and 0.7 Å of both atoms' shortest: Sn–O 3.3 per nm² at 2.00–2.17 Å, Sn–Hg 1.1 per nm² at 2.66 Å, Au–Cd 1.1 per nm² at 3.17 Å", "structure": {"cell_A": [[6.927, 6.466, 0.0], [-6.927, 6.466, 0.0], [0.0, 0.0, 48.0]], "symbols": "O Hg Cd O O Hg Cd O O Hg Cd O O Hg Cd O O Hg Cd O O Hg Cd O O Hg Cd O O Hg Cd O O Hg Cd O O Hg Cd O O Hg Cd O O Hg Cd O O Hg Cd O O Hg Cd O O Hg Cd O O Hg Cd O O Hg Cd O O Hg Cd O O Hg Cd O O Hg Cd O O Hg Cd O O Hg Cd O O Hg Cd O O Hg Cd O O Hg Cd O O Hg Cd O O Hg Cd O O Hg Cd O O Hg Cd O O Hg Cd O O Hg Cd O O Hg Cd O Au Sn Au Sn Au Sn Au Sn Au Sn Au Sn Au Sn Au Sn Au Sn Au Sn Au Sn Au Sn Au Sn Au Sn Au Sn Au Sn Au Sn Au Sn Au Sn Au Sn Au Sn Au Sn Au Sn Au Sn", "substrate_atoms": 128, "positions_from_the_learned_potential_A": [[-1.73, 10.07, 6.9], [5.2, 5.49, 7.42], [-3.46, 8.83, 7.53], [-1.73, 7.39, 7.98], [-3.46, 9.18, 9.78], [3.46, 4.57, 10.39], [-1.73, 7.8, 10.31], [3.46, 6.44, 10.98], [-1.73, 8.35, 12.55], [-1.73, 10.22, 13.24], [-3.46, 6.99, 13.24], [5.19, 5.63, 13.92], [-3.46, 7.6, 15.47], [-3.46, 9.47, 16.15], [5.19, 6.24, 16.15], [3.46, 4.88, 16.84], [-1.73, 6.85, 18.38], [-1.73, 8.72, 19.07], [3.46, 5.49, 19.07], [-1.73, 10.59, 19.75], [3.46, 6.1, 21.29], [-3.46, 7.97, 21.98], [-1.73, 11.2, 21.98], [3.46, 3.37, 22.67], [5.19, 5.32, 24.26], [-1.69, 7.15, 24.92], [3.46, 3.93, 24.88], [-1.69, 9.0, 25.64], [3.4, 4.32, 27.12], [-3.44, 6.51, 27.87], [-1.69, 9.64, 27.78], [-3.49, 8.33, 28.75], [1.73, 3.6, 6.9], [1.73, 5.49, 7.42], [-0.0, 2.37, 7.53], [-5.2, 7.39, 7.98], [0.0, 2.71, 9.78], [0.0, 4.57, 10.39], [-5.2, 7.8, 10.31], [-0.0, 6.44, 10.98], [1.73, 1.89, 12.55], [1.73, 3.76, 13.24], [0.0, 0.53, 13.24], [1.73, 5.63, 13.92], [-0.0, 1.14, 15.47], [-0.0, 3.01, 16.15], [1.73, 6.24, 16.15], [-0.0, 4.88, 16.84], [-5.19, 6.85, 18.38], [1.73, 2.26, 19.07], [-0.0, 5.49, 19.07], [1.73, 4.12, 19.75], [0.0, 6.1, 21.29], [-0.0, 1.5, 21.98], [1.73, 4.74, 21.98], [0.0, 3.37, 22.67], [1.75, 5.34, 24.25], [-5.23, 7.14, 24.86], [0.01, 3.96, 24.86], [1.7, 2.53, 25.52], [0.0, 4.57, 27.18], [6.84, 6.46, 27.8], [1.66, 3.07, 27.7], [-0.12, 1.89, 28.42], [1.73, 10.07, 6.9], [-5.19, 5.49, 7.42], [-0.0, 8.83, 7.53], [1.73, 7.39, 7.98], [0.0, 9.18, 9.78], [0.0, 11.04, 10.39], [1.73, 7.8, 10.31], [-0.0, 12.91, 10.98], [1.73, 8.35, 12.55], [1.73, 10.22, 13.24], [0.0, 6.99, 13.24], [-5.19, 5.63, 13.92], [0.0, 7.6, 15.47], [0.0, 9.47, 16.15], [-5.19, 6.24, 16.15], [-0.0, 11.34, 16.84], [1.73, 6.85, 18.38], [1.73, 8.72, 19.07], [0.0, 11.95, 19.07], [1.73, 10.59, 19.75], [-0.0, 12.57, 21.29], [-0.0, 7.97, 21.98], [1.73, 11.2, 21.98], [0.0, 9.84, 22.67], [-5.23, 5.29, 24.21], [1.76, 7.19, 24.95], [-0.01, 10.39, 24.88], [1.77, 9.05, 25.61], [-0.01, 11.03, 27.2], [0.12, 6.43, 27.88], [1.82, 9.83, 27.69], [0.24, 8.35, 28.55], [-1.73, 3.6, 6.9], [-1.73, 5.49, 7.42], [3.46, 8.83, 7.53], [5.19, 7.39, 7.98], [3.46, 9.18, 9.78], [-3.46, 4.57, 10.39], [5.19, 7.8, 10.31], [-3.46, 6.44, 10.98], [-1.73, 1.89, 12.55], [-1.73, 3.76, 13.24], [3.46, 6.99, 13.24], [-1.73, 5.63, 13.92], [3.46, 7.6, 15.47], [3.46, 9.47, 16.15], [-1.73, 6.24, 16.15], [-3.46, 4.88, 16.84], [5.19, 6.85, 18.38], [-1.73, 2.26, 19.07], [-3.46, 5.49, 19.07], [-1.73, 4.12, 19.75], [-3.46, 6.1, 21.29], [3.46, 7.97, 21.98], [-1.73, 4.74, 21.98], [-3.46, 3.37, 22.67], [-1.7, 5.33, 24.21], [5.17, 7.17, 24.92], [-3.46, 3.98, 24.81], [-1.77, 2.58, 25.56], [-3.43, 4.79, 26.94], [3.36, 5.84, 28.54], [-1.78, 3.28, 27.66], [3.46, 9.5, 29.09], [-4.93, 6.29, 41.1], [-0.54, 8.45, 40.36], [-2.27, 6.29, 40.09], [-4.07, 8.44, 39.72], [0.1, 6.3, 38.48], [-2.47, 6.3, 37.2], [-4.36, 8.46, 36.97], [-6.27, 6.3, 36.74], [-1.95, 8.46, 35.43], [-4.57, 8.44, 34.12], [0.41, 8.44, 33.93], [-1.43, 6.27, 33.7], [-3.88, 6.15, 32.21], [0.43, 8.36, 30.69], [-1.2, 6.18, 30.83], [-3.03, 8.38, 30.8], [1.99, 4.13, 41.1], [6.39, 6.29, 40.36], [-2.27, 10.6, 40.09], [2.86, 6.29, 39.72], [0.1, 10.61, 38.48], [-2.47, 10.61, 37.2], [2.57, 6.3, 36.97], [0.66, 4.14, 36.74], [4.97, 6.3, 35.43], [2.32, 6.27, 34.17], [-6.41, 6.29, 33.88], [-1.38, 10.64, 33.72], [3.09, 4.19, 32.32], [-6.37, 6.04, 31.07], [-1.24, 10.5, 30.84], [4.05, 6.51, 31.0], [1.99, 8.44, 41.1], [-0.54, 4.14, 40.36], [4.66, 8.44, 40.09], [-4.07, 4.13, 39.72], [0.1, 1.98, 38.48], [4.46, 8.46, 37.2], [-4.36, 4.14, 36.97], [0.66, 8.45, 36.74], [-1.95, 4.15, 35.43], [2.34, 10.61, 34.15], [0.5, 4.15, 33.85], [-1.36, 2.0, 33.62], [2.79, 8.45, 32.43], [0.65, 4.22, 31.0], [-0.78, 1.92, 30.89], [-2.89, 3.81, 30.83]], "relaxed_positions_A": [[-1.73, 10.07, 6.9], [5.2, 5.49, 7.42], [-3.46, 8.83, 7.53], [-1.73, 7.39, 7.98], [-3.46, 9.18, 9.78], [3.46, 4.57, 10.39], [-1.73, 7.8, 10.31], [3.46, 6.44, 10.98], [-1.73, 8.35, 12.55], [-1.73, 10.22, 13.24], [-3.46, 6.99, 13.24], [5.19, 5.63, 13.92], [-3.46, 7.6, 15.47], [-3.46, 9.47, 16.15], [5.19, 6.24, 16.15], [3.46, 4.88, 16.84], [-1.73, 6.85, 18.38], [-1.73, 8.72, 19.07], [3.46, 5.49, 19.07], [-1.73, 10.59, 19.75], [3.46, 6.1, 21.29], [-3.46, 7.97, 21.98], [-1.73, 11.2, 21.98], [3.46, 3.37, 22.67], [5.2, 5.32, 24.24], [-1.68, 7.16, 24.93], [3.47, 3.93, 24.88], [-1.68, 9.0, 25.65], [3.42, 4.35, 27.07], [-3.43, 6.55, 27.86], [-1.69, 9.72, 27.81], [-3.46, 8.37, 28.74], [1.73, 3.6, 6.9], [1.73, 5.49, 7.42], [-0.0, 2.37, 7.53], [-5.2, 7.39, 7.98], [0.0, 2.71, 9.78], [0.0, 4.57, 10.39], [-5.2, 7.8, 10.31], [-0.0, 6.44, 10.98], [1.73, 1.89, 12.55], [1.73, 3.76, 13.24], [0.0, 0.53, 13.24], [1.73, 5.63, 13.92], [0.0, 1.14, 15.47], [0.0, 3.01, 16.15], [1.73, 6.24, 16.15], [0.0, 4.88, 16.84], [-5.19, 6.85, 18.38], [1.73, 2.26, 19.07], [0.0, 5.49, 19.07], [1.73, 4.12, 19.75], [0.0, 6.1, 21.29], [0.0, 1.5, 21.98], [1.73, 4.74, 21.98], [0.0, 3.37, 22.67], [1.74, 5.34, 24.23], [-5.23, 7.14, 24.86], [0.01, 3.97, 24.87], [1.7, 2.54, 25.51], [-0.01, 4.64, 27.12], [6.87, 6.52, 27.75], [1.67, 3.14, 27.7], [-0.08, 1.95, 28.37], [1.73, 10.07, 6.9], [-5.19, 5.49, 7.42], [-0.0, 8.83, 7.53], [1.73, 7.39, 7.98], [0.0, 9.18, 9.78], [0.0, 11.04, 10.39], [1.73, 7.8, 10.31], [-0.0, 12.91, 10.98], [1.73, 8.35, 12.55], [1.73, 10.22, 13.24], [0.0, 6.99, 13.24], [-5.19, 5.63, 13.92], [0.0, 7.6, 15.47], [0.0, 9.47, 16.15], [-5.19, 6.24, 16.15], [0.0, 11.34, 16.84], [1.73, 6.85, 18.38], [1.73, 8.72, 19.07], [0.0, 11.95, 19.07], [1.73, 10.59, 19.75], [0.0, 12.57, 21.29], [0.0, 7.97, 21.98], [1.73, 11.2, 21.98], [0.0, 9.84, 22.67], [-5.23, 5.29, 24.19], [1.77, 7.18, 24.96], [-0.0, 10.4, 24.89], [1.78, 9.06, 25.62], [0.01, 11.07, 27.16], [0.11, 6.49, 27.86], [1.82, 9.87, 27.72], [0.2, 8.42, 28.55], [-1.73, 3.6, 6.9], [-1.73, 5.49, 7.42], [3.46, 8.83, 7.53], [5.19, 7.39, 7.98], [3.46, 9.18, 9.78], [-3.46, 4.57, 10.39], [5.19, 7.8, 10.31], [-3.46, 6.44, 10.98], [-1.73, 1.89, 12.55], [-1.73, 3.76, 13.24], [3.46, 6.99, 13.24], [-1.73, 5.63, 13.92], [3.46, 7.6, 15.47], [3.46, 9.47, 16.15], [-1.73, 6.24, 16.15], [-3.46, 4.88, 16.84], [5.19, 6.85, 18.38], [-1.73, 2.26, 19.07], [-3.46, 5.49, 19.07], [-1.73, 4.12, 19.75], [-3.46, 6.1, 21.29], [3.46, 7.97, 21.98], [-1.73, 4.74, 21.98], [-3.46, 3.37, 22.67], [-1.7, 5.33, 24.18], [5.17, 7.18, 24.92], [-3.46, 3.98, 24.82], [-1.77, 2.59, 25.55], [-3.44, 4.82, 26.91], [3.24, 5.97, 28.46], [-1.75, 3.31, 27.68], [3.49, 9.55, 29.08], [-4.89, 6.26, 41.1], [-0.49, 8.42, 40.36], [-2.23, 6.26, 40.09], [-4.02, 8.42, 39.72], [0.15, 6.27, 38.48], [-2.42, 6.27, 37.2], [-4.31, 8.43, 36.97], [-6.23, 6.27, 36.73], [-1.91, 8.43, 35.43], [-4.58, 8.43, 34.1], [0.45, 8.41, 33.92], [-1.42, 6.26, 33.68], [-3.89, 6.2, 32.25], [0.41, 8.38, 30.71], [-1.21, 6.19, 30.83], [-3.02, 8.4, 30.79], [2.04, 4.1, 41.1], [6.43, 6.26, 40.36], [-2.23, 10.57, 40.09], [2.9, 6.26, 39.72], [0.15, 10.58, 38.48], [-2.42, 10.58, 37.2], [2.61, 6.27, 36.97], [0.7, 4.11, 36.73], [5.02, 6.27, 35.43], [2.36, 6.26, 34.14], [-6.44, 6.28, 33.83], [-1.39, 10.6, 33.69], [3.04, 4.18, 32.33], [-6.34, 6.08, 30.99], [-1.25, 10.54, 30.85], [4.03, 6.47, 30.94], [2.04, 8.41, 41.1], [-0.49, 4.11, 40.36], [4.7, 8.42, 40.09], [-4.02, 4.11, 39.72], [0.15, 1.96, 38.48], [4.5, 8.43, 37.2], [-4.31, 4.12, 36.97], [0.7, 8.42, 36.73], [-1.91, 4.12, 35.43], [2.38, 10.6, 34.11], [0.46, 4.12, 33.76], [-1.49, 1.97, 33.69], [2.77, 8.45, 32.35], [0.69, 4.2, 30.85], [-0.82, 1.95, 31.04], [-2.9, 3.89, 30.82]], "largest_force_eV_per_A": 0.021}, "notes_on_the_results": {"known_limit": "The crystals have begun to react or mix, which the values include, where atoms have lost at least half of their shortest bonds to their own crystal and are bonded to the other: 1 Hg of HgCdO₂ (from O to Sn) and 1 O of HgCdO₂ (from Hg to Sn). Against measurements of liquid metals on crystals with a gap, this method's works of separation did worse than predicting no change. They are those of ideal, clean faces, and can be many times the measured ones, above all on diamond, SiC and nitrides. Where a line on other endings gives only their values, their warnings weren't printed. Such an ending may have a field, charge in its bands, next to no gap or rearranged atoms, as about half of those in a test of junctions did. Our DFT code often warns that a k-mesh, which is shifted off Γ, lacks the crystal's symmetry. For 107 bulk crystals with that warning, the HSE06 gaps were within 0.1 eV of VASP's. Its effect on the slabs is untested.", "warnings": ["The Fermi level has reached r²SCAN's own conduction band, whose carriers hold it back, so the barriers are less sure. The edges are read just behind the relaxed atoms.", "The interface has rearranged, moving an atom of O in HgCdO₂ by 1.3 Å. The work includes that, and another search could end elsewhere."]}, "run_times": ["structure search with the learned potential PET-MAD and D3 (176 atoms): 581 s on 16 vCPUs (AMD EPYC).", "r²SCAN+rVV10 potentials and edges of a bulk crystal in our DFT code (4 atoms): 4 s on 16 vCPUs (AMD EPYC).", "HSE06 band edges of a bulk crystal in our DFT code (4 atoms): 6 s on 16 vCPUs (AMD EPYC).", "r²SCAN+rVV10 relaxation of a slab in our DFT code, 5 runs (48 to 176 atoms): 60 to 604 s each on 16 vCPUs (AMD EPYC).", "r²SCAN+rVV10 single point of a slab in our DFT code, 2 runs (176 atoms): 280 to 321 s each on 60 vCPUs (AMD EPYC).", "r²SCAN+rVV10 single point of a slab in our DFT code, 3 runs (48 to 128 atoms): 52 to 202 s each on 16 vCPUs (AMD EPYC)."]}